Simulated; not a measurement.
{"formula": "Ba3Cu2Al9", "space_group": "Immm", "property": "plasma frequency and Fermi velocity", "method": {"name": "r²SCAN", "program": "The DFT code and BoltzTraP2 26.3.1", "known_error": "In our tests on 28 metals, its plasma frequencies missed the measured ones by 13% in the median and were mostly too high, most of all in the magnets Fe and FeSn, at 1.7 and 2.6 times the measured."}, "notes": ["BoltzTraP2 interpolated the bands from 2106 irreducible k-points. The sums over the Fermi surface are at 300 K, without spin–orbit coupling. The plasma frequency is Drude's, unscreened. All electrons are taken to have one mean free path λ, which isn't calculated. Correlations that make electrons heavier are left out."], "caution": "The crystal's structure or ground state is in some doubt; see the notes after the results.", "structure": {"cell": {"a": 4.318, "b": 12.032, "c": 12.625}, "sites": [["Ba", "2a", 0, 0, 0], ["Ba", "4i", 0, 0, 0.2916], ["Cu", "4h", 0, 0.2131, 0.5], ["Al", "2d", 0.5, 0, 0.5], ["Al", "8l", 0, 0.303, 0.1061], ["Al", "8l", 0, 0.3052, 0.3193]], "relaxed_in": "r²SCAN", "starting_structure": "a guess, made by putting other elements into a known structure and scaling its cell"}, "values": {"plasma_frequency_eV": 2.79, "rms_fermi_velocity_1e5_m_per_s": 5.05, "resistivity_times_mean_free_path_1e-16_ohm_m2": 34.4, "lowest_plasma_frequency_eV": 2.31, "highest_plasma_frequency_eV": 3.22, "resistivity_times_mean_free_path_along_best_axis_1e-16_ohm_m2": 27.6, "resistivity_times_mean_free_path_along_worst_axis_1e-16_ohm_m2": 46.3}, "ground_state": {"method": "r²SCAN", "program": "dft", "energy_above_hull_meV_per_atom": 96, "magnetic_order": "none"}, "notes_on_the_results": {"notes": ["The plasma frequency is 3.22 eV along a, 2.77 along b and 2.31 along c, with a root mean square of 2.79. On their own k-mesh, these sums have 0.27 states per eV and atom at the Fermi level.", "The resistivity times λ is 27.6 × 10⁻¹⁶ Ω m² along a, 34.2 along b and 46.3 along c, with a harmonic mean of 34.4.", "The remaining notes are on the crystal's structure and ground state.", "The crystal's relaxation moved far from the starting structure."]}, "run_times": {"this_property": ["r²SCAN single point with band energies, 10 runs (14 atoms, 160 k-points): from 9 s (bands at 54 k-points) to 40 s (bands at 1,053 k-points) on 16 vCPUs (AMD EPYC), summing to 3.7 min.", "BoltzTraP2, band interpolation and Boltzmann transport, 5 runs (14 atoms, 7 bands): from 3 s (54 irreducible k-points) to 27 s (2,106 irreducible k-points) on 4 vCPUs (AMD EPYC), summing to 42 s.", "Together these used 63 vCPU-minutes."]}}